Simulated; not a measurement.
{"formula": "Rb6US6", "space_group": "R-3", "property": "orbital make-up of the electronic states", "method": {"name": "r²SCAN+rVV10, with Löwdin's projections of the states", "program": "our DFT code", "known_error": "In our tests on 61 crystals, our DFT code and VASP agreed within 0.05 eV on a centre and 1 point on a share nine times in ten, but another choice of orbitals often changes a share by 10 to 60% of itself, and typically moves a centre by 0.1 eV, or by 0.3 for an early metal's d and 0.7 for a metal's p."}, "notes": ["Our DFT code projects the states on free atoms' orbitals, made orthogonal by Löwdin's method, and our own script averages over energy, so counts and shares are approximate.", "A shell's centre is the mean energy of the middle 80% of its filled states, over all its element's atoms, and its marks are the means around their 10% and 90% points. Its count includes its share of the bonds, so a formally empty shell has one too.", "Energies are from the valence-band top, and states are counted down to −12 eV, or −17 for Rb 4p, U 6d and S 3p. A shell may have gaps between its marks, so its centre is a mean and needn't be a level. Weight in a distant band can pull a mark far out, and the centre too.", "In reality the 5f states of U are much changed by spin–orbit coupling and by correlation, which are left out, so their figures are only a rough guide.", "The shares of the highest filled and the lowest empty state are means over any states that are degenerate with them. Those within 0.3 eV can differ, since a flatter band nearby can outweigh that state.", "The rest of the states lies in shells that aren't named, such as most elements' outer s, or in no orbital, as between the atoms. Most metals' empty p shells aren't projected on, so their neighbours' counts and shares take in part of that weight.", "The d shell of U is wide enough to take in part of the neighbours' states, so its weight in the filled states can be too high.", "These states are calculated without spin–orbit coupling, which would split Rb 4p.", "The remaining notes are on the crystal's structure and ground state.", "The gap in r²SCAN+rVV10 is typically 20 to 30% too narrow, by our tests.", "With spin–orbit coupling a gap in r²SCAN+rVV10 is usually too narrow, so it needn't be nearer the real one than the gap without."], "caution": "The crystal's structure or ground state is in some doubt; see the notes after the results.", "values": {"filled_shells": {"Rb 4p": {"electrons_per_atom": 6.0, "centre_eV": -10.52, "lower_mark_eV": -11.3, "upper_mark_eV": -10.0}, "U 6d": {"electrons_per_atom": 2.9, "centre_eV": null, "lower_mark_eV": null, "upper_mark_eV": -1.8}, "U 5f": {"electrons_per_atom": 2.7, "centre_eV": -0.89, "lower_mark_eV": -1.2, "upper_mark_eV": -0.7}, "S 3p": {"electrons_per_atom": 4.9, "centre_eV": -1.15, "lower_mark_eV": -2.2, "upper_mark_eV": -0.2}}, "shares_within_0.3_eV_of_the_valence_band_top_percent": {"S 3p": 96, "the rest": 4}, "shares_within_0.3_eV_of_the_conduction_band_bottom_percent": {"U 5f": 100}, "shares_of_the_highest_filled_state_percent": {"S 3p": 97, "the rest": 3}, "shares_of_the_lowest_empty_state_percent": {"U 5f": 99, "the rest": 1}}, "structure": {"cell": {"a": 13.049, "c": 7.916}, "sites": [["Rb", "18f", 0.055, 0.2696, 0.6181], ["U", "3a", 0, 0, 0], ["S", "18f", 0.031, 0.1774, 0.1853]], "relaxed_in": "r²SCAN+rVV10", "starting_structure": "a guess, made by putting other elements into another crystal's structure, and relaxing or resizing it with learned potentials"}, "ground_state": {"method": "r²SCAN+rVV10", "program": "our DFT code", "energy_above_hull_meV_per_atom": 0, "magnetic_order": "none"}, "notes_on_the_results": {"notes": ["Part of U 6d lies far down, among the s bands, which pull its lower mark down to −11.4 eV, and can pull its centre too, which comes out at −3.72 eV, so neither is given as a value.", "The highest energy at which Rb 4p holds most of the states is −9.76 eV, with no empty range between that and the next filled states.", "The remaining notes are on the crystal's structure and ground state.", "The crystal's relaxation moved far from the starting structure."]}, "run_times": {"this_property": ["Our DFT code, r²SCAN+rVV10 single point with density of states (13 atoms, 4×4×4 k-mesh, 9×9×9 k-mesh for the density of states): 33 s on 16 vCPUs (Intel Xeon)."]}}